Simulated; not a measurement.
{"material": "amorphous Mg₅₈Al₃₄Si₈ oxide", "family": "silicate, aluminate and oxynitride glasses", "design": {"Al": 34, "Mg": 58, "Sr": 0, "La": 0, "Y": 0, "Sc": 0, "Ta": 0, "Ti": 0, "nitrogen": 0}, "nominal_atomic_percent": {"Mg": 25.78, "Al": 15.11, "Si": 3.56, "O": 55.56}, "method": "One small cell of this glass, which a learned potential quenched from the melt. r²SCAN in the DFT code relaxed the atoms without spin, in a cell whose volume the potential had set, and HSE06 was run on the result. A gap lies between a cell's highest filled and lowest empty levels at Γ, so tail and defect states count. The formation energy is from the elements' crystals and O₂ and N₂ molecules, with no correction. The quench is many orders of magnitude faster than any real melt's, and the glass has no hydrogen or pores, so a deposited film may be denser or lighter. This composition may crystallise or unmix when it is really melted.", "check_against_measurements": "None of these values has been checked against measurements.", "atoms_in_the_cell": {"Al": 12, "Mg": 21, "O": 45, "Si": 3}, "shows_crystalline_order": false, "formation_energy_ev_per_atom": -2.92, "r2scan_gap_ev": 3.585, "hse06_gap_ev": 4.62, "relaxation": {"converged": true, "steps": 6, "energy_change_ev": -0.055, "largest_force_left_ev_per_angstrom": 0.058}, "structure_from_the_learned_potential": {"cubic_cell_side_angstrom": 9.842, "positions_angstrom": {"Al": [[0.056, 0.522, 7.964], [8.659, 5.398, 8.676], [6.154, 6.016, 7.187], [4.164, 1.879, 9.083], [4.799, 6.053, 4.61], [6.048, 6.203, 1.944], [5.172, 4.555, 9.176], [7.077, 8.973, 7.72], [1.149, 7.774, 8.831], [5.728, 1.108, 3.553], [5.564, 9.237, 0.772], [9.536, 4.21, 5.983]], "Mg": [[4.135, 7.897, 8.844], [8.677, 6.049, 3.412], [2.864, 5.288, 7.524], [2.039, 4.809, 4.485], [6.672, 3.929, 4.641], [8.269, 0.695, 2.4], [2.231, 0.758, 3.938], [4.515, 0.3, 6.363], [2.183, 2.419, 6.316], [9.155, 7.44, 6.354], [0.667, 2.954, 2.941], [6.191, 2.784, 1.325], [7.086, 2.262, 7.636], [2.08, 3.492, 0.311], [8.885, 1.212, 5.234], [2.258, 0.468, 0.735], [3.69, 3.519, 2.658], [6.962, 8.348, 4.756], [2.26, 6.196, 1.66], [3.874, 8.549, 3.309], [0.526, 8.653, 3.272]], "O": [[4.711, 6.093, 8.219], [0.395, 6.888, 2.128], [5.119, 7.753, 1.707], [0.805, 2.028, 0.718], [8.195, 2.537, 1.45], [7.251, 0.47, 4.215], [8.113, 3.043, 5.922], [8.725, 1.686, 8.746], [8.804, 9.124, 7.389], [3.535, 2.224, 0.946], [9.516, 4.111, 9.481], [0.611, 1.286, 6.505], [8.987, 5.566, 6.963], [5.456, 4.776, 1.072], [2.048, 8.589, 4.793], [7.77, 6.465, 1.481], [1.14, 9.504, 9.06], [3.087, 6.248, 5.709], [3.598, 1.67, 7.411], [6.385, 8.534, 9.24], [2.293, 9.304, 2.375], [8.884, 8.958, 1.478], [5.571, 5.014, 5.869], [3.629, 8.508, 7.013], [6.364, 0.54, 6.988], [0.123, 1.021, 3.548], [3.679, 5.512, 3.327], [6.942, 7.508, 6.686], [1.828, 4.326, 2.003], [5.773, 2.727, 9.119], [3.451, 3.966, 8.853], [9.415, 6.966, 9.389], [2.377, 2.761, 4.193], [1.432, 4.202, 6.461], [6.938, 5.038, 8.482], [6.555, 5.653, 3.574], [8.841, 7.735, 4.44], [4.28, 0.501, 4.315], [5.637, 2.852, 3.325], [4.154, 0.016, 9.674], [6.147, 0.665, 1.84], [9.735, 4.551, 4.227], [1.251, 7.408, 7.085], [2.455, 6.932, 9.604], [5.137, 7.754, 4.54]], "Si": [[9.028, 7.414, 1.127], [2.541, 7.765, 6.086], [9.219, 2.598, 0.184]]}}, "structure_relaxed_by_dft": {"cubic_cell_side_angstrom": 9.842, "positions_angstrom": {"Al": [[0.056, 0.534, 7.942], [8.644, 5.403, 8.677], [6.14, 6.042, 7.203], [4.197, 1.823, 9.073], [4.806, 6.065, 4.615], [6.044, 6.189, 1.937], [5.144, 4.559, 9.185], [7.094, 8.983, 7.728], [1.129, 7.794, 8.813], [5.728, 1.098, 3.546], [5.593, 9.215, 0.764], [9.536, 4.199, 5.993]], "Mg": [[4.093, 7.907, 8.852], [8.692, 6.033, 3.408], [2.834, 5.314, 7.555], [2.072, 4.799, 4.552], [6.658, 3.931, 4.643], [8.275, 0.703, 2.386], [2.243, 0.77, 3.924], [4.513, 0.29, 6.356], [2.196, 2.42, 6.336], [9.151, 7.44, 6.341], [0.689, 2.972, 2.954], [6.188, 2.781, 1.309], [7.085, 2.268, 7.641], [2.12, 3.455, 0.304], [8.883, 1.21, 5.225], [2.28, 0.456, 0.725], [3.695, 3.536, 2.66], [6.967, 8.337, 4.75], [2.218, 6.168, 1.633], [3.872, 8.543, 3.314], [0.519, 8.653, 3.25]], "O": [[4.704, 6.119, 8.237], [0.389, 6.862, 2.117], [5.12, 7.74, 1.696], [0.81, 2.028, 0.699], [8.196, 2.537, 1.43], [7.256, 0.465, 4.204], [8.095, 3.046, 5.921], [8.725, 1.69, 8.74], [8.81, 9.145, 7.341], [3.545, 2.194, 0.92], [9.502, 4.113, 9.475], [0.596, 1.328, 6.495], [8.972, 5.562, 6.959], [5.428, 4.758, 1.084], [2.048, 8.577, 4.79], [7.771, 6.455, 1.486], [1.14, 9.52, 9.038], [3.09, 6.253, 5.738], [3.599, 1.654, 7.417], [6.47, 8.537, 9.268], [2.295, 9.309, 2.374], [8.912, 8.946, 1.514], [5.576, 5.029, 5.879], [3.597, 8.529, 7.029], [6.345, 0.549, 7.019], [0.122, 1.046, 3.541], [3.673, 5.504, 3.361], [6.944, 7.52, 6.69], [1.855, 4.3, 1.982], [5.768, 2.734, 9.114], [3.441, 3.988, 8.843], [9.395, 6.988, 9.376], [2.388, 2.764, 4.21], [1.43, 4.199, 6.479], [6.924, 5.063, 8.5], [6.547, 5.656, 3.58], [8.845, 7.725, 4.431], [4.278, 0.498, 4.308], [5.641, 2.843, 3.32], [4.181, 9.818, 9.663], [6.147, 0.662, 1.829], [9.762, 4.544, 4.237], [1.229, 7.403, 7.078], [2.422, 6.958, 9.61], [5.132, 7.762, 4.551]], "Si": [[9.023, 7.408, 1.127], [2.531, 7.768, 6.096], [9.229, 2.595, 0.177]]}}, "run_times": ["a learned potential's quench at 7 K/ps in LAMMPS, 4 melts to a run, 4 runs (398 to 399 atoms): 3,517 to 5,679 s each on 4 vCPUs (AMD EPYC).", "a learned potential's quench of 6 small cells in LAMMPS (81 atoms): 351 s on 4 vCPUs (AMD EPYC).", "r²SCAN relaxation, 6 runs (79 to 81 atoms): 13 to 32 s each on 16 vCPUs (AMD EPYC).", "r²SCAN single point, 6 runs (79 to 81 atoms): 6 to 10 s each on 16 vCPUs (AMD EPYC, Intel Xeon).", "HSE06 single point, 6 runs (79 to 81 atoms): 19 to 22 s each on 16 vCPUs (AMD EPYC, Intel Xeon)."]}